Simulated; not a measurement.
{"property": "nucleation of a metal on a surface: a small cluster, flat against heaped", "metal": "Nb", "atoms": 6, "substrate": "bare RuAl(110)", "series": ["Nb clusters on bare RuAl(110), by the number of atoms", "Clusters of 6 atoms on bare RuAl(110), by the metal", "Clusters of 6 Nb atoms, by the substrate"], "slab": "The slab was cut from the bulk crystal, with 4 atomic layers. The lowest 2 are held at the bulk's places. Its cell has 64 atoms. In r²SCAN+rVV10 this slab is slightly lower with weak magnetic moments, which may be an artefact of the functional.", "method": "Plane-wave PAW DFT, with a dipole correction, a 3×3 k-mesh and 0.15 eV of Gaussian smearing, from which the energies are extrapolated to none. PBEsol (cutoff 420 eV) chose the structures. r²SCAN+rVV10 (450 eV) and RPBE (420 eV) relaxed those again wherever they give a value, with no wider search. All are on r²SCAN+rVV10's lattice. In the DFT code each final energy had a search for lower electronic states with collinear spins, which doesn't try every magnetic order. There is no spin–orbit, zero-point or thermal term, and no vibrations were calculated. The free atom is in each method's lowest state, which needn't be the real atom's.", "search": "The learned potentials PET-MAD-S v1.6.0 and PET-OMat-S v1.0.0 (with D3) and a third one relaxed 490 random, grown and altered starts, and any that split or came within 4.3 Å of its periodic image was dropped. PBEsol at 420 eV on a 2×2 k-mesh shifted off Γ began to relax 21 of their low structures, and went on with 4, of which 2 had the full settings. A potential also chose some of the relaxations' steps, but every structure here ends on DFT's own forces (at most 0.06 eV/Å, or 0.08 in the other relaxed methods).", "definitions": "A cluster is heaped if an atom sits on top of others, or stands over 1.2 Å above one and clearly further from the slab, so an upright one counts. Any other is called flat, and can be tilted, puckered or even three-dimensional. Either may be a saddle. One under which a bond of the slab has parted counts apart, as reacted. Reactions, alloying and defects weren't searched for. But for their difference, the energies are of the lower of flat and heaped, and a positive binding is a gain.", "known_errors": "This method missed our own marks against measurements. In r²SCAN+rVV10, dimers' binding on metals had a median error of 47% (0.09 eV; always guessing the measured median gives 34%), too strong in 6 of 14, with the right sign in 10 of 11 changes over 0.1 eV. Lone atoms' binding, nearly all on metals, had a median error of 26% (0.53 eV; always guessing the measured median gives 15%), too strong in 21 of 26, with the right sign in 48 of 62 changes over 0.1 eV. Whether the flat cluster of six is the lower gave the observed wetting in 50 of 59 pairs, and wrongly said 'wets' in 9 and 'does not wet' in 0, while guessing that metals alone are wetted gets 50. No nitride, silica or passivated face was among these. A search of twice the effort from another seed, on 25 random pairs of this sort, ended over 0.1 eV lower for 8 of 129 structures and as much higher for 1 (by at most 1.2 eV, or 11% of that one's binding against free atoms). It found 6 forms that the first hadn't, and missed 3. With a denser mesh (and a metal one layer thicker) or a wider sheet, the binding per atom of 12 clusters of four against free atoms moved by at most 0.09 eV (2%). Heaped less flat moved by at most 0.11 eV (10% of its mean size), but for one case whose new search missed the lowest heap, by 2.0 eV.", "doubts": ["Some of these results are doubtful; see the notes after them."], "energies_eV": {"heaped less flat, for the whole cluster (positive if flat is lower)": {"PBEsol": 0.9, "r²SCAN+rVV10": 0.98, "RPBE": 0.73}, "binding per atom, against lone adatoms": {"PBEsol": 0.0, "r²SCAN+rVV10": 0.03, "RPBE": 0.06}, "binding of the last atom, against a lone adatom": {"PBEsol": -0.04, "r²SCAN+rVV10": -0.05, "RPBE": 0.13}, "energy per atom over the bulk metal": {"PBEsol": 0.46, "r²SCAN+rVV10": 0.4, "RPBE": 0.45}, "binding per atom, against free atoms": {"PBEsol": 7.25, "r²SCAN+rVV10": 6.35, "RPBE": 5.93}, "binding against two clusters, of 4 and 2 atoms": {"PBEsol": 0.72, "r²SCAN+rVV10": 0.72, "RPBE": 0.85}, "binding against two clusters, of 3 and 3 atoms": {"PBEsol": 0.81, "r²SCAN+rVV10": 0.78, "RPBE": 0.64}}, "agreement_on_the_sign": {"heaped less flat, for the whole cluster (positive if flat is lower)": "all 3 methods agree", "binding per atom, against lone adatoms": "too close to tell, as a value is within 0.04 eV of zero"}, "structures_in_PBEsol": {"surface_cell_ang": [[11.91, 0.0], [-5.95, 8.42]], "flat": {"shape": "planar", "raised_atoms": 0, "distances_between_neighbours_ang": [2.53, 2.53, 2.55, 2.55, 2.65, 2.65, 2.95, 3.45, 3.45, 3.45], "each_atom's_nearest_in_the_slab_ang": ["Ru 2.32, Ru 2.56", "Al 2.75, Al 2.87, Ru 3.02, Ru 3.02", "Ru 2.40, Ru 2.55", "Ru 2.32, Ru 2.56", "Ru 2.40, Ru 2.55", "Al 2.78, Al 2.79, Ru 3.02, Ru 3.02"], "heights_over_the_clean_slab's_highest_atom_but_H_ang": [1.94, 2.27, 2.05, 1.94, 2.05, 2.26], "largest_move_of_a_slab_atom_but_H_ang": 0.15, "bader_charge_e": 1.47, "atoms'_Hirshfeld_moments_muB": [0.0, 0.0, 0.0, 0.0, 0.0, 0.0], "moment_of_the_cell_muB": 0.0, "work_function_eV": 3.44, "binding_within_the_cluster_lifted_off_and_frozen_eV": 20.95, "binding_of_that_frozen_cluster_to_the_slab_eV": 22.53, "distance_to_its_periodic_image_ang": 5.2, "atoms_from_its_middle_ang": ["Nb 2.25 1.73 -0.14", "Nb 0.40 0.00 0.19", "Nb -1.18 -2.11 -0.04", "Nb 2.25 -1.72 -0.14", "Nb -1.18 2.11 -0.04", "Nb -2.55 0.00 0.17"], "nearest_slab_atoms_ang": ["Ru 3.46 -2.12 -2.08", "Ru 3.46 2.13 -2.08", "Ru -2.54 2.08 -2.02", "Ru -2.54 -2.08 -2.02", "Ru 0.49 -2.11 -1.97", "Ru 0.49 2.12 -1.97", "Al 1.97 0.00 -2.22", "Al -1.02 0.00 -2.16", "Al -4.07 0.00 -2.15", "Al -1.00 -4.24 -2.09", "Al -1.00 4.24 -2.09", "Al 1.94 4.27 -2.04", "Al 1.94 -4.27 -2.04"]}, "heaped": {"shape": "three-dimensional", "raised_atoms": 1, "distances_between_neighbours_ang": [2.53, 2.65, 2.65, 2.71, 2.71, 2.72, 2.72, 2.9, 3.02, 3.02], "each_atom's_nearest_in_the_slab_ang": ["Ru 2.39, Ru 2.52", "Al 2.74, Al 2.84, Ru 3.04, Ru 3.05", "Ru 2.39, Ru 2.52", "Ru 2.47, Ru 2.52, Al 2.60", "Al 3.16", "Ru 2.47, Ru 2.52, Al 2.60"], "heights_over_the_clean_slab's_highest_atom_but_H_ang": [1.98, 2.32, 1.98, 1.92, 3.17, 1.92], "largest_move_of_a_slab_atom_but_H_ang": 0.24, "bader_charge_e": 1.35, "atoms'_Hirshfeld_moments_muB": [0.0, 0.0, 0.0, 0.0, 0.0, 0.0], "moment_of_the_cell_muB": 0.0, "work_function_eV": 3.46, "binding_within_the_cluster_lifted_off_and_frozen_eV": 22.14, "binding_of_that_frozen_cluster_to_the_slab_eV": 20.44, "distance_to_its_periodic_image_ang": 5.6, "atoms_from_its_middle_ang": ["Nb 0.91 -2.24 -0.23", "Nb 2.30 0.00 0.10", "Nb 0.91 2.24 -0.23", "Nb -2.01 -1.45 -0.30", "Nb -0.09 0.00 0.96", "Nb -2.01 1.45 -0.30"], "nearest_slab_atoms_ang": ["Ru 2.32 -2.05 -2.15", "Ru 2.32 2.05 -2.15", "Ru -0.65 2.21 -2.22", "Ru -0.65 -2.21 -2.22", "Ru -3.58 -2.09 -2.15", "Ru -3.58 2.09 -2.15", "Al -2.13 0.00 -2.45", "Al 0.68 0.00 -2.11", "Al 3.90 0.00 -2.25", "Al 0.88 -4.31 -2.25", "Al 0.88 4.31 -2.25", "Al -2.16 -4.29 -2.14", "Al -2.16 4.29 -2.14"]}}, "lone_adatom": {"binding_against_the_free_atom_eV": {"PBEsol": 7.25, "r²SCAN+rVV10": 6.33, "RPBE": 5.87}, "in_PBEsol": {"each_atom's_nearest_in_the_slab_ang": ["Ru 2.29, Ru 2.29"], "heights_over_the_clean_slab's_highest_atom_but_H_ang": [1.71], "largest_move_of_a_slab_atom_but_H_ang": 0.11, "bader_charge_e": 0.32, "atoms'_Hirshfeld_moments_muB": [0.0], "moment_of_the_cell_muB": 0.0, "work_function_eV": 4.08}}, "free_atom's_unpaired_electrons": {"PBEsol": 5.0, "r²SCAN+rVV10": 5.0, "RPBE": 5.0}, "bulk_metal_cohesive_energy_eV": {"PBEsol": 7.7, "r²SCAN+rVV10": 6.76, "RPBE": 6.39}, "clean_slab_in_PBEsol": {"work_function_eV": 4.78}, "other_runs": "Those of the lone adatom, the clean slab and the other references are in this pair's record of two atoms, and each smaller cluster's in its own.", "notes_on_the_results": {"doubts": ["The program questioned the state or energy of the lone adatom in r²SCAN+rVV10 (unconfirmed_state), the flat cluster of 5 in r²SCAN+rVV10 (unconfirmed_state), the free atom in PBEsol (fractionally_occupied_shell) and the clean slab in r²SCAN+rVV10 (lower_energy_magnetic_state).", "The clean slab is magnetic in r²SCAN+rVV10, which may be an artefact, and the energies there include whatever of that magnetism the metal quenches."]}, "run_times": ["relaxations with a learned potential, and not DFT, 5 runs (70 atoms): 1 to 9 s each on one shared H100.", "search for a cluster's structures on the learned potential PET-MAD-S v1.6.0 (70 atoms): 389 s on 8 vCPUs (AMD EPYC).", "search for a cluster's structures on the learned potential PET-OMat-S v1.0.0 (70 atoms): 308 s on 8 vCPUs (AMD EPYC).", "PBEsol points of a first look at a cluster, in the DFT code, 7 runs (70 atoms): 9 to 11 s each on one H100.", "PBEsol points of a first look at a cluster (first steps chosen on PET-MAD-S v1.6.0, corrected to them), in the DFT code, 9 runs (70 atoms): 17 to 25 s each on one H100.", "PBEsol points of a first look at a cluster (first steps chosen on PET-OMat-S v1.0.0, corrected to them), in the DFT code, 5 runs (70 atoms): 15 to 16 s each on one H100.", "PBEsol points that relax a cluster, in the DFT code (70 atoms): 12 s on one H100.", "PBEsol points that relax a cluster, with the search for lower states (first steps chosen on PET-MAD-S v1.6.0, corrected to them), in the DFT code (70 atoms): 26 s on one H100.", "PBEsol points that relax a cluster, with the search for lower states, in the DFT code (70 atoms): 23 s on one H100.", "r²SCAN+rVV10 points that relax a cluster, with the search for lower states (first steps chosen on PET-MAD-S v1.6.0, corrected to them), in the DFT code (70 atoms): 46 s on one H100.", "RPBE points that relax a cluster, with the search for lower states (first steps chosen on PET-MAD-S v1.6.0, corrected to them), in the DFT code (70 atoms): 35 s on one H100.", "PBEsol single points of a cluster lifted off its slab, with the search for lower states, in the DFT code, 2 runs (6 atoms): 12 s each on one H100.", "r²SCAN+rVV10 points that relax a cluster, with the search for lower states, in the DFT code (70 atoms): 78 s on one H100.", "RPBE points that relax a cluster, with the search for lower states, in the DFT code (70 atoms): 25 s on one H100."]}